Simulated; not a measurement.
{"material": "Cc Cu₂SiS₃(010) on Fm-3m CsH(110)", "family": "junctions of semiconductors and insulators", "design": {"substrate": "CsH", "film": "Cu2SiS3", "fit": 1}, "method": "One abrupt interface between two stoichiometric slabs in vacuum, at 0 K, with the film strained to the substrate. Indices are on the axes of each space group's standard setting. Each crystal was relaxed beforehand in r²SCAN+rVV10 in VASP. The learned potential PET-MAD ranked its faces and endings, and with D3 chose the arrangement, and but for magnetic metals and some other magnets set the film's thinning and inner displacements and each slab's far face, which DFT holds as they are. r²SCAN+rVV10 in our DFT code (PAW, 480 eV, dipole correction) relaxed up to 6 Å on each side of the interface, and the same atoms of each slab alone, for up to three pairs of endings. The values are those of the pair with the highest work of separation less the cost of its two cuts, which is the potential's less what the bare slabs gain in DFT. Band edges are those of the unstrained bulk crystals in HSE06, plus any spin–orbit shift from r²SCAN in VASP, lined up by the atoms' potentials in each slab's middle, and followed to the interface along any field there.", "check_against_measurements": {"summary": "The valence offsets were compared with published measurements on 103 pairs, whatever face was measured, and the conduction offsets on 40, many of them derived from measured gaps. They were 0.91 and 0.93 eV off (root mean square). Half of the valence offsets were within 0.38 eV, but 19 missed by over 1 eV, and the worst by 3.9 eV. Sorted afterwards, those with a face that is said to be made neutral by a partly filled plane, or with a warning of a field, did no better than predicting no change, and those with a gap of over 6 eV were about 1.2 eV off. The work and the dipole are unchecked. About a fifth of the library was added after this comparison: most of its magnets, ordered alloys and semimetals, every crystal of over 24 atoms, and those with Pr, Nd or a noble gas.", "properties": {"valence offset": {"bar": "missed, with a mean error in a change of 0.92 eV, against a bar of 0.35 and 1.76 for predicting no change", "least_change_taken_as_resolved": "0.95 eV"}, "conduction offset": {"bar": "missed, with a mean error in a change of 0.70 eV, against a bar of 0.35 and 1.42 for predicting no change", "least_change_taken_as_resolved": "0.95 eV"}}}, "known_limit": "Our DFT code often warns that a k-mesh, which is shifted off Γ, lacks the crystal's symmetry. For 107 bulk crystals with that warning, the HSE06 gaps were within 0.1 eV of VASP's. Its effect on the slabs is untested.", "warnings": ["Nothing tests how far the two crystals would react in time, or whether this interface could be grown. Other faces, endings or oxygen contents can give very different values."], "caution": "Some of these results are doubtful; see the notes after them.", "substrate": {"formula": "CsH", "space_group": "Fm-3m", "lattice_lengths_A": [6.315, 6.315, 6.315], "face": "(110)", "cells_in_the_ending": 1, "outer_planes_before_relaxing": "CsH, CsH at 2.2 Å", "on_the_relaxed_bare_face": "each element's outermost atom lies at a depth of 0.0 Å for Cs and 0.2 Å for H", "hse06_gap_eV": 3.22, "r2scan_rvv10_gap_without_spin_orbit_coupling_eV": 2.56, "spin_orbit_coupling_included": true, "bare_ionisation_energy_eV": 3.54, "bare_electron_affinity_eV": 0.32}, "film": {"formula": "Cu2SiS3", "space_group": "Cc", "lattice_lengths_A": [6.284, 11.067, 6.266], "face": "(010)", "cells_in_the_ending": 1, "outer_planes_before_relaxing": "CuSiS₂, Cu₂S₂ at 1.9 Å", "on_the_relaxed_bare_face": "each element's outermost atom lies at a depth of 0.0 Å for S, 0.9 Å for Cu and 0.9 Å for Si", "note": "The lattice lengths are the unstrained crystal's, and the bare levels the strained film's.", "hse06_gap_eV": 2.51, "r2scan_rvv10_gap_without_spin_orbit_coupling_eV": 1.66, "spin_orbit_coupling_included": true, "bare_ionisation_energy_eV": 6.08, "bare_electron_affinity_eV": 3.57}, "fit": "3 cells of Cu₂SiS₃(010) on 4 of CsH(110), with [001] along [001], in 112.8 Å² and 216 atoms; the film is strained by +1.4% and −0.8% in the plane and −0.5% along its normal", "values": {"valence_offset_eV": -0.66, "conduction_offset_eV": -1.37, "work_of_separation_J_per_m2": 0.72, "shortest_distance_across_A": 1.5, "interface_dipole_eV": 1.88, "alignment": "staggered (type II), with the lower conduction edge in Cu₂SiS₃ and the higher valence edge in CsH"}, "standard_errors": {}, "definitions": {"valence_offset_eV": "The film's valence edge less the substrate's.", "conduction_offset_eV": "The film's conduction edge less the substrate's.", "work_of_separation_J_per_m2": "The energy to part the interface into two relaxed slabs, with the film still strained.", "shortest_distance_across_A": "The shortest distance between an atom of the substrate and one of the film.", "interface_dipole_eV": "How far joining raises the film's levels against the substrate's, from where a common vacuum level puts them."}, "search": ["the learned potential PET-MAD, with D3's dispersion, relaxed 32 placings, and has a work of separation of 0.81 J/m² for this one", "CsH ends, before relaxing and in one cell of its face, in CsH, CsH at 2.2 Å", "Cu₂SiS₃ ends, before relaxing and in one cell of its face, in CuSiS₂, Cu₂S₂ at 1.9 Å"], "other_endings": [], "bonding": "shortest distance across 1.50 Å (Si–H, the film's atom first); contacts within 1.17 times their covalent radii and 0.7 Å of both atoms' shortest: Si–H 0.9 per nm² at 1.50 Å, Cu–H 0.9 per nm² at 1.56 Å, S–Cs 9.8 per nm² at 3.38–3.82 Å, Cu–Cs 1.8 per nm² at 3.39–3.73 Å, Si–Cs 1.8 per nm² at 3.57–3.99 Å", "structure": {"cell_A": [[0.0, 6.315, 0.0], [-17.861, 0.0, 0.0], [0.0, 0.0, 56.0]], "symbols": "Cs H Cs H Cs H Cs H Cs H Cs H Cs H Cs H Cs H Cs H Cs H Cs H Cs H Cs H Cs H Cs H Cs H Cs H Cs H Cs H Cs H Cs H Cs H Cs H Cs H Cs H Cs H Cs H Cs H Cs H Cs H Cs H Cs H Cs H Cs H Cs H S S Si Cu S Cu Cu S Cu Si S S S S Si Cu S Cu Cu S Cu Si S S S S Si Cu S Cu Cu S Cu Si S S S S Si Cu S Cu Cu S Cu Si S S S S Si Cu S Cu Cu S Cu Si S S S S Si Cu S Cu Cu S Cu Si S S S S Si Cu S Cu Cu S Cu Si S S S S Si Cu S Cu Cu S Cu Si S S S S Si Cu S Cu Cu S Cu Si S S S S Si Cu S Cu Cu S Cu Si S S S S Si Cu S Cu Cu S Cu Si S S S S Si Cu S Cu Cu S Cu Si S S", "substrate_atoms": 72, "positions_from_the_learned_potential_A": [[-13.4, 6.31, 7.53], [-13.4, 3.15, 7.72], [-11.16, 3.16, 9.76], [-11.17, 0.0, 9.62], [-13.4, 0.0, 11.99], [-13.4, 3.16, 11.99], [-11.16, 3.16, 14.23], [-11.16, 0.0, 14.23], [-13.4, 0.0, 16.46], [-13.4, 3.16, 16.46], [-11.16, 3.16, 18.69], [-11.16, 0.0, 18.69], [-13.64, 0.05, 21.38], [-13.59, 3.18, 20.91], [-11.28, 3.43, 22.67], [-11.04, 0.59, 22.53], [-14.6, 0.49, 26.09], [-13.11, 5.0, 24.23], [-8.93, 6.31, 7.53], [-8.93, 3.15, 7.72], [-6.69, 3.16, 9.76], [-6.7, 0.0, 9.62], [-8.93, 0.0, 11.99], [-8.93, 3.16, 11.99], [-6.7, 3.16, 14.23], [-6.7, 0.0, 14.23], [-8.93, 0.0, 16.46], [-8.93, 3.16, 16.46], [-6.7, 3.16, 18.69], [-6.7, 0.0, 18.69], [-8.83, 0.26, 20.76], [-8.8, 3.46, 20.9], [-7.01, 3.29, 23.54], [-7.47, 0.09, 23.49], [-10.12, 6.08, 25.09], [-8.29, 4.14, 26.76], [-4.47, 6.31, 7.53], [-4.47, 3.15, 7.72], [-2.22, 3.16, 9.76], [-2.24, 0.0, 9.62], [-4.47, 0.0, 11.99], [-4.47, 3.16, 11.99], [-2.23, 3.16, 14.23], [-2.23, 0.0, 14.23], [-4.47, 0.0, 16.46], [-4.47, 3.16, 16.46], [-2.23, 3.16, 18.69], [-2.23, 0.0, 18.69], [-4.76, 6.14, 21.37], [-4.63, 2.97, 20.92], [-2.37, 3.28, 22.96], [-2.2, 0.3, 22.68], [-5.52, 0.26, 25.9], [-4.59, 4.53, 24.08], [-0.0, 6.31, 7.53], [-0.0, 3.15, 7.72], [-15.62, 3.16, 9.76], [-15.63, 0.0, 9.62], [0.0, 0.0, 11.99], [0.0, 3.16, 11.99], [-15.63, 3.16, 14.23], [-15.63, 0.0, 14.23], [0.0, 0.0, 16.46], [0.0, 3.16, 16.46], [-15.63, 3.16, 18.69], [-15.63, 0.0, 18.69], [-17.81, 0.29, 20.83], [-17.75, 3.5, 21.01], [-15.63, 3.57, 23.53], [-16.09, 0.45, 23.39], [-0.68, 6.24, 25.12], [-17.27, 3.81, 26.25], [-2.57, 2.36, 48.47], [-17.54, 4.27, 48.33], [-1.6, 3.97, 47.61], [-4.56, 1.87, 47.6], [-2.54, 5.45, 46.48], [-1.9, 1.44, 46.5], [-4.86, 5.48, 46.36], [-17.47, 1.18, 46.2], [-1.88, 4.38, 44.59], [-4.74, 2.36, 44.51], [-2.64, 2.24, 44.47], [-17.43, 4.47, 44.41], [-17.44, 1.32, 42.73], [-2.64, 5.38, 42.65], [-4.73, 5.51, 42.64], [-1.88, 1.21, 42.6], [-17.46, 4.31, 40.94], [-4.87, 2.26, 40.87], [-1.89, 4.37, 40.76], [-2.58, 2.21, 40.69], [-4.86, 5.42, 39.03], [-1.75, 1.3, 38.99], [-17.52, 1.17, 38.98], [-2.56, 5.52, 38.9], [-2.56, 2.37, 37.23], [-17.52, 4.33, 37.14], [-1.75, 4.45, 37.13], [-4.86, 2.26, 37.09], [-2.58, 5.36, 35.43], [-1.89, 1.21, 35.36], [-4.87, 5.42, 35.25], [-17.47, 1.15, 35.18], [-1.88, 4.37, 33.52], [-4.73, 2.35, 33.49], [-2.64, 2.22, 33.48], [-17.44, 4.47, 33.39], [-17.45, 1.34, 31.73], [-2.68, 5.43, 31.71], [-4.77, 5.53, 31.61], [-1.9, 1.21, 31.37], [-17.41, 4.32, 29.83], [-4.91, 2.39, 29.72], [-1.79, 4.76, 29.72], [-2.63, 2.49, 29.66], [-4.59, 4.98, 28.66], [-1.6, 0.86, 28.84], [-17.58, 1.25, 28.06], [-2.64, 5.67, 27.8], [-14.47, 0.26, 48.47], [-11.59, 2.17, 48.33], [-13.5, 1.87, 47.61], [-16.47, 6.08, 47.6], [-14.45, 3.34, 46.48], [-13.81, 5.65, 46.5], [-16.77, 3.38, 46.36], [-11.51, 5.39, 46.2], [-13.79, 2.28, 44.59], [-16.65, 0.26, 44.51], [-14.55, 0.13, 44.47], [-11.48, 2.37, 44.41], [-11.49, 5.53, 42.73], [-14.54, 3.28, 42.65], [-16.63, 3.4, 42.64], [-13.79, 5.42, 42.6], [-11.51, 2.21, 40.94], [-16.77, 0.16, 40.87], [-13.8, 2.26, 40.76], [-14.49, 0.1, 40.69], [-16.77, 3.31, 39.03], [-13.66, 5.5, 38.99], [-11.57, 5.38, 38.98], [-14.47, 3.42, 38.9], [-14.47, 0.26, 37.23], [-11.57, 2.22, 37.14], [-13.66, 2.35, 37.13], [-16.77, 0.15, 37.09], [-14.49, 3.26, 35.43], [-13.8, 5.42, 35.36], [-16.77, 3.31, 35.25], [-11.51, 5.36, 35.18], [-13.79, 2.26, 33.52], [-16.63, 0.24, 33.49], [-14.54, 0.12, 33.48], [-11.49, 2.37, 33.39], [-11.46, 5.56, 31.73], [-14.59, 3.31, 31.7], [-16.68, 3.43, 31.58], [-13.76, 5.4, 31.38], [-11.43, 2.28, 29.94], [-16.69, 0.15, 29.89], [-13.68, 2.68, 29.69], [-14.46, 0.39, 29.65], [-16.84, 3.44, 27.7], [-13.46, 4.99, 28.9], [-11.62, 5.38, 27.96], [-14.53, 3.6, 27.75], [-8.52, 4.47, 48.47], [-5.63, 0.06, 48.33], [-7.55, 6.08, 47.61], [-10.51, 3.98, 47.6], [-8.49, 1.24, 46.48], [-7.86, 3.55, 46.5], [-10.82, 1.27, 46.36], [-5.56, 3.29, 46.2], [-7.83, 0.17, 44.59], [-10.69, 4.47, 44.51], [-8.6, 4.34, 44.47], [-5.52, 0.26, 44.41], [-5.54, 3.42, 42.73], [-8.59, 1.17, 42.65], [-10.68, 1.3, 42.64], [-7.84, 3.31, 42.6], [-5.56, 0.1, 40.94], [-10.82, 4.37, 40.87], [-7.84, 0.16, 40.76], [-8.54, 4.31, 40.69], [-10.81, 1.21, 39.03], [-7.7, 3.4, 38.99], [-5.61, 3.28, 38.98], [-8.51, 1.31, 38.9], [-8.51, 4.47, 37.23], [-5.61, 0.12, 37.14], [-7.7, 0.24, 37.13], [-10.81, 4.36, 37.09], [-8.53, 1.16, 35.43], [-7.84, 3.31, 35.36], [-10.82, 1.21, 35.25], [-5.56, 3.26, 35.18], [-7.84, 0.16, 33.52], [-10.68, 4.45, 33.49], [-8.59, 4.33, 33.48], [-5.54, 0.26, 33.39], [-5.54, 3.44, 31.71], [-8.57, 1.17, 31.63], [-10.65, 1.33, 31.63], [-7.82, 3.31, 31.59], [-5.6, 0.19, 29.95], [-10.65, 4.47, 29.84], [-7.95, 0.26, 29.6], [-8.41, 4.35, 29.68], [-10.41, 0.83, 28.59], [-7.77, 3.35, 27.93], [-5.65, 3.28, 27.71], [-8.45, 1.34, 27.65]], "relaxed_positions_A": [[-13.4, 6.31, 7.53], [-13.4, 3.15, 7.72], [-11.16, 3.16, 9.76], [-11.17, 0.0, 9.62], [-13.4, 0.0, 11.99], [-13.4, 3.16, 11.99], [-11.16, 3.16, 14.23], [-11.16, 0.0, 14.23], [-13.4, 0.0, 16.46], [-13.4, 3.16, 16.46], [-11.16, 3.16, 18.69], [-11.16, 0.0, 18.69], [-13.64, 0.08, 21.19], [-13.58, 3.23, 20.92], [-11.27, 3.49, 22.61], [-11.11, 0.59, 22.53], [-14.61, 0.36, 26.02], [-13.05, 4.91, 24.37], [-8.93, 6.31, 7.53], [-8.93, 3.15, 7.72], [-6.69, 3.16, 9.76], [-6.7, 0.0, 9.62], [-8.93, 0.0, 11.99], [-8.93, 3.16, 11.99], [-6.7, 3.16, 14.23], [-6.7, 0.0, 14.23], [-8.93, 0.0, 16.46], [-8.93, 3.16, 16.46], [-6.7, 3.16, 18.69], [-6.7, 0.0, 18.69], [-8.87, 0.23, 20.72], [-8.84, 3.43, 20.86], [-6.86, 3.25, 23.2], [-7.4, 0.1, 23.47], [-10.07, 6.18, 25.02], [-8.27, 4.14, 26.85], [-4.47, 6.31, 7.53], [-4.47, 3.15, 7.72], [-2.22, 3.16, 9.76], [-2.24, 0.0, 9.62], [-4.47, 0.0, 11.99], [-4.47, 3.16, 11.99], [-2.23, 3.16, 14.23], [-2.23, 0.0, 14.23], [-4.47, 0.0, 16.46], [-4.47, 3.16, 16.46], [-2.23, 3.16, 18.69], [-2.23, 0.0, 18.69], [-4.72, 6.17, 21.24], [-4.65, 3.02, 20.97], [-2.33, 3.28, 22.83], [-2.25, 0.28, 22.71], [-5.49, 0.27, 25.83], [-4.45, 4.41, 24.3], [-0.0, 6.31, 7.53], [-0.0, 3.15, 7.72], [-15.62, 3.16, 9.76], [-15.63, 0.0, 9.62], [0.0, 0.0, 11.99], [0.0, 3.16, 11.99], [-15.63, 3.16, 14.23], [-15.63, 0.0, 14.23], [0.0, 0.0, 16.46], [0.0, 3.16, 16.46], [-15.63, 3.16, 18.69], [-15.63, 0.0, 18.69], [-17.84, 0.24, 20.78], [-17.74, 3.44, 20.99], [-15.59, 3.52, 23.31], [-16.09, 0.4, 23.4], [-0.72, 6.22, 25.05], [-17.21, 3.88, 26.31], [-2.55, 2.39, 48.56], [-17.53, 4.3, 48.41], [-1.58, 4.0, 47.7], [-4.55, 1.9, 47.68], [-2.53, 5.47, 46.56], [-1.89, 1.47, 46.59], [-4.85, 5.51, 46.45], [-17.45, 1.21, 46.28], [-1.86, 4.41, 44.67], [-4.73, 2.39, 44.6], [-2.63, 2.26, 44.56], [-17.42, 4.5, 44.49], [-17.43, 1.34, 42.82], [-2.62, 5.41, 42.73], [-4.71, 5.53, 42.72], [-1.87, 1.23, 42.68], [-17.45, 4.34, 41.02], [-4.85, 2.29, 40.95], [-1.87, 4.39, 40.84], [-2.57, 2.23, 40.77], [-4.84, 5.44, 39.11], [-1.74, 1.32, 39.07], [-17.51, 1.2, 39.07], [-2.54, 5.55, 38.98], [-2.54, 2.39, 37.31], [-17.51, 4.35, 37.22], [-1.73, 4.48, 37.21], [-4.85, 2.29, 37.17], [-2.57, 5.39, 35.52], [-1.88, 1.24, 35.45], [-4.85, 5.44, 35.33], [-17.45, 1.18, 35.26], [-1.87, 4.39, 33.6], [-4.71, 2.37, 33.57], [-2.62, 2.25, 33.56], [-17.43, 4.5, 33.47], [-17.42, 1.34, 31.79], [-2.65, 5.43, 31.75], [-4.75, 5.55, 31.69], [-1.9, 1.25, 31.54], [-17.4, 4.31, 29.91], [-4.9, 2.36, 29.81], [-1.79, 4.65, 29.76], [-2.61, 2.41, 29.74], [-4.6, 5.01, 28.7], [-1.58, 0.82, 28.84], [-17.56, 1.23, 28.08], [-2.6, 5.59, 27.85], [-14.46, 0.29, 48.56], [-11.57, 2.19, 48.41], [-13.49, 1.89, 47.7], [-16.45, 6.11, 47.68], [-14.43, 3.37, 46.56], [-13.8, 5.68, 46.59], [-16.75, 3.4, 46.45], [-11.5, 5.42, 46.28], [-13.77, 2.3, 44.67], [-16.63, 0.28, 44.6], [-14.54, 0.16, 44.56], [-11.46, 2.39, 44.49], [-11.48, 5.55, 42.82], [-14.53, 3.3, 42.73], [-16.62, 3.43, 42.72], [-13.78, 5.44, 42.68], [-11.5, 2.23, 41.02], [-16.76, 0.18, 40.95], [-13.78, 2.29, 40.84], [-14.47, 0.13, 40.77], [-16.75, 3.34, 39.11], [-13.64, 5.53, 39.07], [-11.55, 5.41, 39.07], [-14.45, 3.44, 38.98], [-14.45, 0.29, 37.31], [-11.55, 2.25, 37.22], [-13.64, 2.37, 37.21], [-16.75, 0.18, 37.17], [-14.47, 3.29, 35.52], [-13.78, 5.44, 35.45], [-16.76, 3.34, 35.33], [-11.5, 5.39, 35.26], [-13.78, 2.29, 33.6], [-16.62, 0.27, 33.57], [-14.53, 0.15, 33.56], [-11.47, 2.39, 33.47], [-11.46, 5.55, 31.81], [-14.55, 3.31, 31.74], [-16.64, 3.44, 31.66], [-13.8, 5.45, 31.56], [-11.42, 2.23, 30.02], [-16.69, 0.15, 29.9], [-13.66, 2.57, 29.73], [-14.41, 0.27, 29.71], [-16.81, 3.43, 27.75], [-13.4, 4.92, 28.88], [-11.58, 5.35, 27.92], [-14.51, 3.48, 27.84], [-8.51, 4.5, 48.56], [-5.62, 0.09, 48.41], [-7.54, 6.1, 47.7], [-10.5, 4.0, 47.68], [-8.48, 1.26, 46.56], [-7.84, 3.57, 46.59], [-10.8, 1.3, 46.45], [-5.55, 3.31, 46.28], [-7.82, 0.2, 44.67], [-10.68, 4.49, 44.6], [-8.58, 4.37, 44.56], [-5.51, 0.29, 44.49], [-5.52, 3.45, 42.82], [-8.58, 1.2, 42.73], [-10.66, 1.32, 42.72], [-7.82, 3.34, 42.68], [-5.54, 0.13, 41.02], [-10.81, 4.39, 40.95], [-7.83, 0.18, 40.84], [-8.52, 4.34, 40.77], [-10.8, 1.23, 39.11], [-7.69, 3.43, 39.07], [-5.6, 3.3, 39.07], [-8.5, 1.34, 38.98], [-8.5, 4.5, 37.31], [-5.6, 0.14, 37.22], [-7.69, 0.27, 37.21], [-10.8, 4.39, 37.17], [-8.52, 1.18, 35.52], [-7.83, 3.34, 35.45], [-10.8, 1.23, 35.33], [-5.54, 3.28, 35.26], [-7.82, 0.18, 33.6], [-10.67, 4.48, 33.57], [-8.58, 4.36, 33.56], [-5.52, 0.29, 33.47], [-5.52, 3.44, 31.79], [-8.55, 1.19, 31.7], [-10.63, 1.33, 31.73], [-7.81, 3.34, 31.66], [-5.6, 0.18, 30.03], [-10.76, 4.44, 29.85], [-7.93, 0.24, 29.68], [-8.47, 4.35, 29.76], [-10.43, 0.81, 28.61], [-7.77, 3.35, 28.03], [-5.65, 3.26, 27.85], [-8.44, 1.33, 27.74]], "largest_force_eV_per_A": 0.036}, "notes_on_the_results": {"warnings": ["The joined cell has rearranged, moving an atom of H in CsH by 2.1 Å, and another search could end elsewhere."]}, "run_times": ["structure search with the learned potential PET-MAD and D3 (216 atoms): 539 s on 16 vCPUs (AMD EPYC).", "r²SCAN+rVV10 potentials and edges of a bulk crystal in our DFT code, 2 runs (2 to 12 atoms): 3 to 11 s each on 16 vCPUs (AMD EPYC).", "HSE06 band edges of a bulk crystal in our DFT code, 2 runs (2 to 12 atoms): 4 to 19 s each on 16 vCPUs (AMD EPYC).", "r²SCAN+rVV10 relaxation of a slab in our DFT code, 3 runs (72 to 216 atoms): 73 to 2,248 s each on 16 vCPUs (Intel Xeon).", "r²SCAN+rVV10 single point of a slab in our DFT code, 3 runs (72 to 216 atoms): 52 to 501 s each on 16 vCPUs (Intel Xeon)."]}